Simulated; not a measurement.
{"material": "Fm-3m Au(111) on P6₃22 BaAl₂O₄(0001)", "family": "metals on semiconductors and insulators", "design": {"substrate": "BaAl2O4", "film": "Au", "fit": 1}, "method": "One abrupt interface between two stoichiometric slabs in vacuum, at 0 K, with the film strained to the substrate. Indices are on the axes of each space group's standard setting. Each crystal was relaxed beforehand in r²SCAN+rVV10 in VASP. The learned potential PET-MAD ranked its faces and endings, and with D3 chose the arrangement, and but for magnetic metals and some other magnets set the film's thinning and inner displacements and each slab's far face, which DFT holds as they are. r²SCAN+rVV10 in our DFT code (PAW, 480 eV, dipole correction) relaxed up to 6 Å on each side of the interface, and the same atoms of each slab alone, for up to three pairs of endings. The values are those of the pair with the highest work of separation less the cost of its two cuts, which is the potential's less what the bare slabs gain in DFT. Band edges are those of the unstrained bulk crystals in HSE06, plus any spin–orbit shift from r²SCAN in VASP, lined up by the atoms' potentials in each slab's middle, and followed to the interface along any field there.", "check_against_measurements": {"summary": "The barriers were compared with published measurements on 249 pairs, whatever face was measured and with a pair's two barriers related by its measured gap, and were 0.45 eV off for electrons and 0.53 for holes (root mean square), with the largest misses on wide gaps. Their differences between two substrates under one metal beat predicting none, though for electrons only narrowly without the gaps of over 5 eV, but those between two metals on one substrate didn't: they were 0.44 eV off against 0.38, though 70% of those measured at 0.2 eV or more had the right sign. The works were compared with those of 62 pairs, mostly from liquid drops on ceramics or glass and then raised by 28% (the median by which the solid metals' calculated surface energies exceed their liquids' measured surface tensions), and were 0.76 J/m² too high on average, most of all on nitrides, SiC and diamond, and their differences were worse than predicting none (1.04 against 0.54 J/m²). The dipole is unchecked. Where two metals' barriers were calculated to differ by 0.65 eV or more, the measured difference was typically a third of that, so a ranking of metals is the calculation's, and may not hold in real contacts. The 25 electron barriers that were calculated at 0.6 eV or less, with 1.5 eV or more for holes, were 0.5 eV too low on average. About a fifth of the library was added after this comparison: most of its magnets, ordered alloys and semimetals, every crystal of over 24 atoms, and those with Pr, Nd or a noble gas. Eleven electron barriers with those metals, seven of them Cr's, were then 0.77 eV off, or 0.43 without Cr on BN, which was 2.2 eV too low. Three more were stopped unfinished.", "properties": {"electron barrier": {"bar": "missed, with an error in a change of substrate of 0.63 eV, against a bar of 0.40 and 1.31 for predicting no change", "least_change_taken_as_resolved": "0.65 eV"}, "hole barrier": {"bar": "missed, with an error in a change of substrate of 0.80 eV, against a bar of 0.40 and 1.71 for predicting no change", "least_change_taken_as_resolved": "0.8 eV"}}, "failed": {"a barrier's change between two metals on one substrate": "an error of 0.44 eV, against a bar of 0.40 and 0.38 for predicting no change", "work of separation": "an error in a change of 1.04 J/m², against a bar of 0.45 and 0.54 for predicting no change"}}, "warnings": ["Nothing tests how far the two crystals would react in time, or whether this interface could be grown. Other faces, endings or oxygen contents can give very different values."], "caution": "Some of these results are doubtful; see the notes after them.", "substrate": {"formula": "BaAl2O4", "space_group": "P6_322", "lattice_lengths_A": [5.183, 5.183, 8.867], "face": "(0001)", "cells_in_the_ending": 1, "outer_planes_before_relaxing": "Al, O₃ at 0.5 Å, Al at 1.0 Å, BaO at 2.7 Å", "on_the_relaxed_bare_face": "each element's outermost atom lies at a depth of 0.0 Å for Al, 0.2 Å for O and 2.4 Å for Ba", "hse06_gap_eV": 5.63, "r2scan_rvv10_gap_without_spin_orbit_coupling_eV": 4.43, "spin_orbit_coupling_included": true, "bare_ionisation_energy_eV": 7.17, "bare_electron_affinity_eV": 1.54}, "film": {"formula": "Au", "space_group": "Fm-3m", "lattice_lengths_A": [4.112, 4.112, 4.112], "face": "(111)", "cells_in_the_ending": 1, "outer_planes_before_relaxing": "Au, Au at 2.4 Å", "note": "The lattice lengths are the unstrained crystal's, and the bare levels the strained film's.", "bare_work_function_eV": 5.2}, "fit": "3 cells of Au(111) on 1 of BaAl₂O₄(0001), with [1-21] along [11-20], in 23.3 Å² and 50 atoms; the film is strained by +2.9% and +2.9% in the plane and −3.8% along its normal", "values": {"electron_barrier_eV": 2.86, "hole_barrier_eV": 2.77, "work_of_separation_J_per_m2": 1.0, "shortest_distance_across_A": 2.5, "interface_dipole_eV": 0.79}, "standard_errors": {}, "definitions": {"electron_barrier_eV": "The substrate's conduction edge less the Fermi level.", "hole_barrier_eV": "The Fermi level less the substrate's valence edge.", "work_of_separation_J_per_m2": "The energy to part the interface into two relaxed slabs, with the film still strained.", "shortest_distance_across_A": "The shortest distance between an atom of the substrate and one of the film.", "interface_dipole_eV": "How far joining raises the film's levels against the substrate's, from where a common vacuum level puts them."}, "search": ["the learned potential PET-MAD, with D3's dispersion, relaxed 32 placings of 2 pairs of endings, and has a work of separation of 1.03 J/m² for this one", "BaAl₂O₄ ends, before relaxing and in one cell of its face, in Al, O₃ at 0.5 Å, Al at 1.0 Å, BaO at 2.7 Å"], "other_endings": ["in the same DFT with BaAl₂O₄ ending in BaO, Al at 1.7 Å, O₃ at 2.2 Å, Al at 2.7 Å, which ranks 0.24 J/m² behind: electron barrier 2.44 eV, hole barrier 3.19 eV, dipole +2.20 eV and work of separation 0.76 J/m², with a bare ionisation energy of 6.19 eV for BaAl₂O₄ and Au–O nearest across (its joined cell's furthest atom, of Au, moved 0.24 Å)"], "bonding": "shortest distance across 2.50 Å (Au–O, the film's atom first); contacts within 1.17 times their covalent radii and 0.7 Å of both atoms' shortest: Au–Al 12.9 per nm² at 2.69–2.90 Å", "structure": {"cell_A": [[5.183, 0.0, 0.0], [-2.592, 4.489, 0.0], [0.0, 0.0, 46.08]], "symbols": "Ba O Al O O O Al Ba O Al O O O Al Ba O Al O O O Al Ba O Al O O O Al Ba O Al O O O Al Au Au Au Au Au Au Au Au Au Au Au Au Au Au Au", "substrate_atoms": 35, "positions_from_the_learned_potential_A": [[2.59, 4.49, 7.39], [2.6, 1.5, 7.13], [2.59, 1.5, 8.86], [3.5, 2.91, 9.44], [0.91, 1.58, 9.43], [3.36, 0.01, 9.44], [-0.0, 2.99, 9.92], [5.18, 0.0, 11.66], [0.0, 2.99, 11.66], [-0.0, 2.99, 13.4], [1.82, 0.0, 13.87], [-0.91, 1.58, 13.87], [1.68, 2.91, 13.87], [2.59, 1.5, 14.35], [0.0, 0.0, 16.09], [2.59, 1.5, 16.09], [2.59, 1.5, 17.83], [-1.68, 2.91, 18.31], [0.91, 1.58, 18.31], [3.36, 0.0, 18.31], [-0.0, 2.99, 18.78], [0.0, 0.0, 20.52], [-0.0, 2.99, 20.52], [-0.0, 2.99, 22.26], [1.82, 0.0, 22.74], [-0.91, 1.58, 22.74], [1.68, 2.91, 22.74], [2.59, 1.5, 23.22], [0.06, 0.04, 24.97], [2.54, 1.44, 24.96], [2.71, 1.54, 26.69], [-1.46, 2.94, 26.91], [1.08, 1.67, 27.28], [3.49, 0.05, 27.17], [0.11, 3.07, 27.6], [2.0, 3.07, 38.95], [-1.45, 3.07, 36.63], [2.87, 1.57, 34.36], [2.01, 3.06, 32.07], [-1.41, 3.08, 29.8], [2.0, 0.08, 38.95], [3.73, 0.08, 36.63], [0.28, 3.07, 34.36], [2.02, 0.09, 32.08], [3.76, 0.06, 29.78], [-0.59, 1.58, 38.95], [1.14, 1.58, 36.63], [0.28, 0.08, 34.36], [-0.58, 1.56, 32.08], [1.14, 1.55, 29.78]], "relaxed_positions_A": [[2.59, 4.49, 7.39], [2.6, 1.5, 7.13], [2.59, 1.5, 8.86], [3.5, 2.91, 9.44], [0.91, 1.58, 9.43], [3.36, 0.01, 9.44], [-0.0, 2.99, 9.92], [5.18, 0.0, 11.66], [0.0, 2.99, 11.66], [0.0, 2.99, 13.4], [1.82, 0.0, 13.87], [-0.91, 1.58, 13.87], [1.68, 2.91, 13.87], [2.59, 1.5, 14.35], [0.0, 0.0, 16.09], [2.59, 1.5, 16.09], [2.59, 1.5, 17.83], [-1.68, 2.91, 18.31], [0.91, 1.58, 18.31], [3.36, 0.0, 18.31], [0.0, 2.99, 18.78], [0.0, 0.0, 20.52], [0.0, 2.99, 20.52], [0.0, 2.99, 22.26], [1.82, 0.0, 22.74], [-0.91, 1.58, 22.74], [1.68, 2.91, 22.74], [2.59, 1.49, 23.22], [0.06, 0.04, 24.95], [2.51, 1.43, 24.96], [2.72, 1.54, 26.69], [-1.44, 2.93, 26.86], [1.1, 1.69, 27.32], [3.5, 0.06, 27.18], [0.11, 3.08, 27.58], [2.04, 3.1, 38.94], [-1.41, 3.1, 36.62], [2.91, 1.6, 34.34], [2.03, 3.07, 32.06], [-1.38, 3.09, 29.82], [2.04, 0.11, 38.94], [3.77, 0.1, 36.62], [0.32, 3.09, 34.34], [2.04, 0.09, 32.09], [3.79, 0.09, 29.8], [-0.55, 1.6, 38.94], [1.18, 1.6, 36.62], [0.32, 0.1, 34.34], [-0.56, 1.56, 32.08], [1.17, 1.55, 29.81]], "largest_force_eV_per_A": 0.027}, "notes_on_the_results": {"known_limit": "Against measurements of liquid metals on crystals with a gap, this method's works of separation did worse than predicting no change. They are those of ideal, clean faces, and can be many times the measured ones, above all on diamond, SiC and nitrides. "}, "run_times": ["structure search with the learned potential PET-MAD and D3 (50 atoms): 160 s on 16 vCPUs (AMD EPYC).", "r²SCAN+rVV10 potentials and edges of a bulk crystal in our DFT code (14 atoms): 6 s on 16 vCPUs (AMD EPYC).", "HSE06 band edges of a bulk crystal in our DFT code (14 atoms): 11 s on 16 vCPUs (AMD EPYC).", "r²SCAN+rVV10 relaxation of a slab in our DFT code, 5 runs (15 to 50 atoms): 27 to 124 s each on 16 vCPUs (AMD EPYC).", "r²SCAN+rVV10 single point of a slab in our DFT code, 5 runs (15 to 50 atoms): 14 to 116 s each on 16 vCPUs (AMD EPYC, Intel Xeon)."]}